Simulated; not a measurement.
{"formula": "Mg4Al5", "space_group": "P6_3/mmc", "property": "orbital make-up of the electronic states", "method": {"name": "r²SCAN, with Löwdin's projections of the states", "program": "our DFT code", "known_error": "In our tests on 61 crystals, our DFT code and VASP agreed within 0.05 eV on a centre and 1 point on a share nine times in ten, but another choice of orbitals often changes a share by 10 to 60% of itself, and typically moves a centre by 0.1 eV, or by 0.3 for an early metal's d and 0.7 for a metal's p."}, "notes": ["Our DFT code projects the states on free atoms' orbitals, made orthogonal by Löwdin's method, and our own script averages over energy, so counts and shares are approximate.", "A shell's centre is the mean energy of the middle 80% of its filled states, over all its element's atoms, and its marks are the means around their 10% and 90% points. Its count includes its share of the bonds, so a formally empty shell has one too.", "Energies are from the Fermi level, and states are counted down to −17 eV. A shell may have gaps between its marks, so its centre is a mean and needn't be a level. Weight in a distant band can pull a mark far out, and the centre too.", "Densities of states are of both spins, and are converged to about 5%, except beside narrow peaks and in dips. Those at the Fermi level are averaged over about 0.1 eV, so beside a steep edge they take in its tail."], "caution": "Some of these results are doubtful; see the notes after them.", "structure": {"cell": {"a": 5.247, "c": 15.713}, "sites": [["Mg", "4e", 0, 0, 0.1495], ["Mg", "4f", "1/3", "2/3", 0.0735], ["Al", "4f", "1/3", "2/3", 0.606], ["Al", "6h", 0.4978, 0.9956, 0.25]], "relaxed_in": "r²SCAN", "starting_structure": "a guess, made by putting other elements into another crystal's structure, and relaxing or resizing it with learned potentials"}, "values": {"filled_shells": {"Al 3p": {"electrons_per_atom": 2.7, "centre_eV": -3.49, "lower_mark_eV": -7.4, "upper_mark_eV": -0.8}}, "states_at_the_fermi_level_per_eV_per_atom": 0.41, "mean_states_per_eV_per_atom_in_ranges_from_the_fermi_level": {"−1.5 to 0 eV": 0.35, "−0.3 to 0 eV": 0.36, "0 to 0.3 eV": 0.41, "0 to 1.5 eV": 0.43}, "shares_at_the_fermi_level_percent": {"Al 3p": 46, "the rest": 54}, "states_at_the_fermi_level_per_eV_per_atom_of_its_element": {"Al 3p": 0.34}}, "ground_state": {"method": "r²SCAN", "program": "our DFT code", "energy_above_hull_meV_per_atom": 88, "magnetic_order": "none"}, "notes_on_the_results": {"notes": ["Within 1.5 eV of the Fermi level the density of states, per eV and atom and averaged over about 0.1 eV, is highest (0.48) at +1.40 eV. Within 1.5 eV of the Fermi level it is lowest (0.25) at −0.35 eV.", "The rest of the states lies in shells that aren't named, such as most elements' outer s, or in no orbital, as between the atoms. At the Fermi level it is so large that the named shells are a poor description. Most metals' empty p shells aren't projected on, so their neighbours' counts and shares take in part of that weight."]}, "run_times": {"this_property": ["Our DFT code, r²SCAN single point with density of states (18 atoms, 192 k-points, 1,125-point k-mesh for the density of states): 15 s on 16 vCPUs (AMD EPYC)."]}}